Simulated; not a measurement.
{"series": "The ideal strength of B2 crystals in shear on (0 0 1) along [1 0 0]", "what_changes": "the crystal", "about": "These values are gathered from the members' own records, and the series may have further members that aren't given here. A pair of members is compared in the methods that have both. The methods disagree on it if two put it in opposite orders, each by more than any stated margin, and it's otherwise too close to tell if one is within that margin. Signs are counted likewise. A percentage is null where the mean size is within the margin. Agreement between methods doesn't show that they're right.", "quantities": [{"quantity": "the peak stress, in GPa", "methods_and_checks": ["The ideal strength is the first peak of the true stress against the engineering strain, along a path that keeps the cell's periodicity and the symmetry that the load leaves. It is an upper bound for a crystal with no defects, and real ones usually fail far below it. Each functional followed its own path in VASP 6.6.1 (a patched build). On the cases calculated so far, the main method missed its check against published measurements, most of them taken from abstracts or at second hand: a crystal's lowest limit in shear differed from the stress at an indenter's first pop-in by 38% (1.9 GPa) at the median of 22 crystals, and was the higher in 12, and the order was right in 83% of the pairs whose measurements differ by over 30%."], "members": [{"member": "B2 CoAl", "note": "At the highest stress, r²SCAN has a state with moments of up to 0.37 μB that is 12.9 meV an atom lower. On the same structure its stress is about 30.4 GPa, against 30.8 without spin. That order isn't included.", "r2SCAN": 30.8, "PBEsol": 28.0, "RPBE": 24.4}, {"member": "B2 NiAl", "note": "In r²SCAN the path becomes unstable at about 18.1% strain and 20.1 GPa, which is 93% of its highest stress, by a soft phonon at q = (0, 0.5, 0.5). Beyond that the crystal would leave this path. It may fail there, or turn into a less symmetric form that carries more, which wasn't followed.", "r2SCAN": 21.6, "PBEsol": 20.2, "RPBE": 17.2}, {"member": "B2 RuAl", "note": "In r²SCAN the path becomes unstable at about 16.2% strain and 18.7 GPa, which is 79% of its highest stress, by a soft phonon at q = (0.5, 0.5, 0). Beyond that the crystal would leave this path. It may fail there, or turn into a less symmetric form that carries more, which wasn't followed.", "r2SCAN": 23.7, "PBEsol": 23.5, "RPBE": 20.7}, {"member": "B2 RuSi", "note": "In r²SCAN the path becomes unstable at about 10.8% strain and 10.8 GPa, which is 43% of its highest stress, by a soft phonon at Γ. Beyond that the crystal would leave this path. It may fail there, or turn into a less symmetric form that carries more, which wasn't followed.", "r2SCAN": 25.0, "PBEsol": 26.0, "RPBE": 22.0}], "agreement": {"margin": 0.2, "all methods": {"on_each_member's_sign": {"agree": 4, "disagree": 0}, "on_each_pair's_order": {"agree": 6, "disagree": 0}}, "PBEsol against r2SCAN": {"on_each_member's_sign": {"agree": 4, "disagree": 0}, "on_each_pair's_order": {"agree": 6, "disagree": 0}, "mean_difference": -0.85, "mean_absolute_difference_as_percent_of_the_mean_size": 5.3, "mean_absolute_difference_in_changes_between_members_as_percent_of_their_mean_size": 43.6}, "RPBE against r2SCAN": {"on_each_member's_sign": {"agree": 4, "disagree": 0}, "on_each_pair's_order": {"agree": 6, "disagree": 0}, "mean_difference": -4.2, "mean_absolute_difference_as_percent_of_the_mean_size": 16.6, "mean_absolute_difference_in_changes_between_members_as_percent_of_their_mean_size": 40.1}}}, {"quantity": "the strain at the peak, in per cent", "methods_and_checks": ["The ideal strength is the first peak of the true stress against the engineering strain, along a path that keeps the cell's periodicity and the symmetry that the load leaves. It is an upper bound for a crystal with no defects, and real ones usually fail far below it. Each functional followed its own path in VASP 6.6.1 (a patched build). On the cases calculated so far, the main method missed its check against published measurements, most of them taken from abstracts or at second hand: a crystal's lowest limit in shear differed from the stress at an indenter's first pop-in by 38% (1.9 GPa) at the median of 22 crystals, and was the higher in 12, and the order was right in 83% of the pairs whose measurements differ by over 30%."], "members": [{"member": "B2 CoAl", "note": "At the highest stress, r²SCAN has a state with moments of up to 0.37 μB that is 12.9 meV an atom lower. On the same structure its stress is about 30.4 GPa, against 30.8 without spin. That order isn't included.", "r2SCAN": 28.0, "PBEsol": 28.0, "RPBE": 28.0}, {"member": "B2 NiAl", "note": "In r²SCAN the path becomes unstable at about 18.1% strain and 20.1 GPa, which is 93% of its highest stress, by a soft phonon at q = (0, 0.5, 0.5). Beyond that the crystal would leave this path. It may fail there, or turn into a less symmetric form that carries more, which wasn't followed.", "r2SCAN": 22.3, "PBEsol": 22.6, "RPBE": 22.3}, {"member": "B2 RuAl", "note": "In r²SCAN the path becomes unstable at about 16.2% strain and 18.7 GPa, which is 79% of its highest stress, by a soft phonon at q = (0.5, 0.5, 0). Beyond that the crystal would leave this path. It may fail there, or turn into a less symmetric form that carries more, which wasn't followed.", "r2SCAN": 28.0, "PBEsol": 28.9, "RPBE": 28.0}, {"member": "B2 RuSi", "note": "In r²SCAN the path becomes unstable at about 10.8% strain and 10.8 GPa, which is 43% of its highest stress, by a soft phonon at Γ. Beyond that the crystal would leave this path. It may fail there, or turn into a less symmetric form that carries more, which wasn't followed.", "r2SCAN": 31.5, "PBEsol": 31.5, "RPBE": 31.5}], "agreement": {"margin": 2.0, "all methods": {"on_each_member's_sign": {"agree": 4, "disagree": 0}, "on_each_pair's_order": {"agree": 5, "disagree": 0, "too_close_to_tell": 1}}, "PBEsol against r2SCAN": {"on_each_member's_sign": {"agree": 4, "disagree": 0}, "on_each_pair's_order": {"agree": 5, "disagree": 0, "too_close_to_tell": 1}, "mean_difference": 0.3, "mean_absolute_difference_as_percent_of_the_mean_size": 1.1, "mean_absolute_difference_in_changes_between_members_as_percent_of_their_mean_size": 10.9}, "RPBE against r2SCAN": {"on_each_member's_sign": {"agree": 4, "disagree": 0}, "on_each_pair's_order": {"agree": 5, "disagree": 0, "too_close_to_tell": 1}, "mean_difference": 0.0, "mean_absolute_difference_as_percent_of_the_mean_size": 0.0, "mean_absolute_difference_in_changes_between_members_as_percent_of_their_mean_size": 0.0}}}]}